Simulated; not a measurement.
{"series": "The (001) films of Pt2Si (space group I4/mmm) with both faces ending in Si", "what_changes": "the thickness", "about": "These values are gathered from the members' own records, and the series may have further members that aren't given here. A pair of members is compared in the methods that have both. The methods disagree on it if two put it in opposite orders, each by more than any stated margin, and it's otherwise too close to tell if one is within that margin. Signs are counted likewise. A percentage is null where the mean size is within the margin. Agreement between methods doesn't show that they're right.", "quantities": [{"quantity": "the ballistic conductance per area along [010], in 1/(fΩ m²)", "methods_and_checks": ["Plane-wave DFT in VASP, for perfect, free-standing cuts through the crystal, relaxed in r²SCAN in their shortest repeat, and scaled to each other method's lattice. PBEsol+SOC has spin–orbit coupling. Sizes are nominal. The ballistic conductance counts the open channels at 300 K, and isn't a resistivity. It hasn't been checked against measurements."], "members": [{"member": "0.40 nm, of Pt2Si2", "r²SCAN": 0.31, "PBEsol": 0.315, "RPBE": 0.302, "PBEsol+SOC": 0.282}, {"member": "0.70 nm, of Pt4Si3", "r²SCAN": 0.641, "PBEsol": 0.651, "RPBE": 0.626, "PBEsol+SOC": 0.605}, {"member": "1.29 nm, of Pt8Si5", "r²SCAN": 0.393, "PBEsol": 0.402, "RPBE": 0.376, "PBEsol+SOC": 0.399}, {"member": "1.89 nm, of Pt12Si7", "r²SCAN": 0.434, "PBEsol": 0.437, "RPBE": 0.42, "PBEsol+SOC": 0.419}, {"member": "3.08 nm, of Pt20Si11", "r²SCAN": 0.369, "PBEsol": 0.371, "RPBE": 0.368, "PBEsol+SOC": 0.337}], "agreement": {"margin": 0.01, "all methods": {"on_each_member's_sign": {"agree": 5, "disagree": 0}, "on_each_pair's_order": {"agree": 9, "disagree": 0, "too_close_to_tell": 1}}, "PBEsol against r²SCAN": {"on_each_member's_sign": {"agree": 5, "disagree": 0}, "on_each_pair's_order": {"agree": 10, "disagree": 0}, "mean_difference": 0.0058, "mean_absolute_difference_as_percent_of_the_mean_size": 1.4, "mean_absolute_difference_in_changes_between_members_as_percent_of_their_mean_size": 3.0}, "RPBE against r²SCAN": {"on_each_member's_sign": {"agree": 5, "disagree": 0}, "on_each_pair's_order": {"agree": 9, "disagree": 0, "too_close_to_tell": 1}, "mean_difference": -0.011, "mean_absolute_difference_as_percent_of_the_mean_size": 2.6, "mean_absolute_difference_in_changes_between_members_as_percent_of_their_mean_size": 5.4}, "PBEsol+SOC against r²SCAN": {"on_each_member's_sign": {"agree": 5, "disagree": 0}, "on_each_pair's_order": {"agree": 10, "disagree": 0}, "mean_difference": -0.021, "mean_absolute_difference_as_percent_of_the_mean_size": 5.4, "mean_absolute_difference_in_changes_between_members_as_percent_of_their_mean_size": 13.9}}}, {"quantity": "the ballistic conductance per area along [110], in 1/(fΩ m²)", "methods_and_checks": ["Plane-wave DFT in VASP, for perfect, free-standing cuts through the crystal, relaxed in r²SCAN in their shortest repeat, and scaled to each other method's lattice. PBEsol+SOC has spin–orbit coupling. Sizes are nominal. The ballistic conductance counts the open channels at 300 K, and isn't a resistivity. It hasn't been checked against measurements."], "members": [{"member": "0.40 nm, of Pt2Si2", "r²SCAN": 0.298, "PBEsol": 0.303, "RPBE": 0.293, "PBEsol+SOC": 0.295}, {"member": "0.70 nm, of Pt4Si3", "r²SCAN": 0.677, "PBEsol": 0.686, "RPBE": 0.668, "PBEsol+SOC": 0.638}, {"member": "1.29 nm, of Pt8Si5", "r²SCAN": 0.433, "PBEsol": 0.441, "RPBE": 0.419, "PBEsol+SOC": 0.432}, {"member": "1.89 nm, of Pt12Si7", "r²SCAN": 0.454, "PBEsol": 0.458, "RPBE": 0.437, "PBEsol+SOC": 0.437}, {"member": "3.08 nm, of Pt20Si11", "r²SCAN": 0.369, "PBEsol": 0.372, "RPBE": 0.364, "PBEsol+SOC": 0.341}], "agreement": {"margin": 0.02, "all methods": {"on_each_member's_sign": {"agree": 5, "disagree": 0}, "on_each_pair's_order": {"agree": 9, "disagree": 0, "too_close_to_tell": 1}}, "PBEsol against r²SCAN": {"on_each_member's_sign": {"agree": 5, "disagree": 0}, "on_each_pair's_order": {"agree": 9, "disagree": 0, "too_close_to_tell": 1}, "mean_difference": 0.0058, "mean_absolute_difference_as_percent_of_the_mean_size": 1.3, "mean_absolute_difference_in_changes_between_members_as_percent_of_their_mean_size": 1.9}, "RPBE against r²SCAN": {"on_each_member's_sign": {"agree": 5, "disagree": 0}, "on_each_pair's_order": {"agree": 9, "disagree": 0, "too_close_to_tell": 1}, "mean_difference": -0.01, "mean_absolute_difference_as_percent_of_the_mean_size": 2.2, "mean_absolute_difference_in_changes_between_members_as_percent_of_their_mean_size": 3.9}, "PBEsol+SOC against r²SCAN": {"on_each_member's_sign": {"agree": 5, "disagree": 0}, "on_each_pair's_order": {"agree": 9, "disagree": 0, "too_close_to_tell": 1}, "mean_difference": -0.0176, "mean_absolute_difference_as_percent_of_the_mean_size": 3.9, "mean_absolute_difference_in_changes_between_members_as_percent_of_their_mean_size": 12.0}}}, {"quantity": "the excess energy over the bulk and any surplus element, for the nominal surface, as a mean of both faces, in J/m²", "methods_and_checks": ["Plane-wave DFT in VASP, for perfect, free-standing cuts through the crystal, relaxed in r²SCAN in their shortest repeat, and scaled to each other method's lattice. PBEsol+SOC has spin–orbit coupling. Sizes are nominal. The ballistic conductance counts the open channels at 300 K, and isn't a resistivity. It hasn't been checked against measurements."], "members": [{"member": "0.40 nm, of Pt2Si2", "r²SCAN": 0.94, "PBEsol": 0.97, "RPBE": 0.65}, {"member": "0.70 nm, of Pt4Si3", "r²SCAN": 1.18, "PBEsol": 1.2, "RPBE": 0.88}, {"member": "1.29 nm, of Pt8Si5", "r²SCAN": 1.11, "PBEsol": 1.14, "RPBE": 0.82}, {"member": "1.89 nm, of Pt12Si7", "r²SCAN": 1.1, "PBEsol": 1.13, "RPBE": 0.81}, {"member": "3.08 nm, of Pt20Si11", "r²SCAN": 1.08, "PBEsol": 1.11, "RPBE": 0.79}], "agreement": {"margin": 0.03, "all methods": {"on_each_member's_sign": {"agree": 5, "disagree": 0}, "on_each_pair's_order": {"agree": 7, "disagree": 0, "too_close_to_tell": 3}}, "PBEsol against r²SCAN": {"on_each_member's_sign": {"agree": 5, "disagree": 0}, "on_each_pair's_order": {"agree": 7, "disagree": 0, "too_close_to_tell": 3}, "mean_difference": 0.028, "mean_absolute_difference_as_percent_of_the_mean_size": 2.6, "mean_absolute_difference_in_changes_between_members_as_percent_of_their_mean_size": 3.9}, "RPBE against r²SCAN": {"on_each_member's_sign": {"agree": 5, "disagree": 0}, "on_each_pair's_order": {"agree": 7, "disagree": 0, "too_close_to_tell": 3}, "mean_difference": -0.292, "mean_absolute_difference_as_percent_of_the_mean_size": 27.0, "mean_absolute_difference_in_changes_between_members_as_percent_of_their_mean_size": 3.9}}}]}